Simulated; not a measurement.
{"material": "amorphous Ge₂₈Te₇₂", "family": "chalcogenide glasses", "design": {"Ge": 28, "As": 0, "Sb": 0, "Si": 0, "Ga": 0, "chalcogens": {"Te": 100}}, "nominal_atomic_percent": {"Ge": 28, "Te": 72.0}, "method": "One small cell of this glass, which a learned potential quenched from the melt. r²SCAN-D3 in the DFT code relaxed the atoms without spin, in a cell whose volume the potential had set, and HSE06 was run on the result. A gap lies between a cell's highest filled and lowest empty levels at Γ. The gap without tail states leaves about four orbitals per hundred atoms out of each band. The formation energy is from the elements' crystals, with no correction. The quench is many orders of magnitude faster than any real melt's, and the glass has no hydrogen or pores, so a deposited film may be denser or lighter. This composition may crystallise or unmix when it is really melted. In tests r²SCAN-D3 lowered the potential's resting cells by 20 to 75 meV/atom, so the potential's structures are approximate.", "check_against_measurements": "None of these values has been checked against measurements.", "atoms_in_the_cell": {"Ge": 22, "Te": 57}, "shows_crystalline_order": false, "formation_energy_ev_per_atom": 0.059, "r2scan_gap_ev": 0.58, "r2scan_gap_without_tail_states_ev": 0.861, "hse06_gap_ev": 0.889, "hse06_gap_without_tail_states_ev": 1.216, "relaxation": {"converged": true, "steps": 16, "energy_change_ev": -2.198, "largest_force_left_ev_per_angstrom": 0.047}, "structure_from_the_learned_potential": {"cubic_cell_side_angstrom": 14.041, "positions_angstrom": {"Ge": [[13.07, 5.532, 9.229], [1.057, 3.042, 5.976], [12.372, 9.772, 2.02], [2.972, 13.311, 11.678], [5.694, 0.235, 2.058], [9.91, 8.212, 13.802], [11.764, 4.947, 5.485], [0.214, 11.407, 9.259], [8.098, 6.344, 6.456], [4.649, 5.078, 4.977], [10.536, 11.478, 11.363], [0.946, 13.881, 0.794], [2.414, 4.402, 7.778], [10.442, 11.291, 2.221], [1.543, 9.123, 0.077], [6.513, 7.83, 11.946], [9.586, 0.462, 13.95], [4.407, 1.196, 6.822], [7.697, 12.463, 4.583], [5.963, 1.865, 13.015], [5.206, 0.392, 9.279], [12.861, 3.058, 2.962]], "Te": [[9.894, 11.106, 4.756], [7.947, 6.502, 13.681], [11.204, 13.739, 1.833], [3.373, 12.82, 0.178], [6.375, 12.195, 6.843], [7.721, 0.87, 3.758], [4.661, 6.184, 11.058], [11.915, 0.099, 8.305], [11.227, 8.214, 11.537], [1.885, 0.782, 7.821], [7.769, 8.494, 9.728], [3.052, 9.618, 12.034], [9.31, 3.051, 0.278], [7.958, 5.698, 8.968], [13.166, 7.793, 7.907], [1.502, 8.423, 4.019], [10.417, 3.551, 3.74], [3.518, 5.668, 13.513], [11.529, 5.479, 11.344], [3.383, 6.586, 6.75], [11.624, 11.351, 8.705], [7.813, 0.456, 9.914], [0.051, 5.135, 4.14], [6.933, 7.786, 3.181], [3.398, 2.772, 4.497], [1.601, 2.488, 0.633], [2.776, 10.039, 2.193], [8.056, 11.449, 10.301], [1.394, 12.19, 7.031], [7.047, 13.553, 13.73], [6.034, 11.367, 2.858], [9.917, 0.6, 6.454], [10.517, 7.208, 5.872], [7.876, 3.321, 11.948], [0.885, 8.927, 9.837], [0.926, 6.597, 0.003], [0.416, 13.238, 11.163], [12.962, 3.011, 0.363], [7.207, 4.305, 5.089], [10.928, 0.141, 11.76], [5.547, 9.821, 13.341], [4.242, 11.817, 5.073], [11.538, 7.332, 1.614], [5.103, 2.81, 1.215], [8.422, 2.44, 7.939], [1.361, 4.826, 10.123], [4.855, 3.483, 8.176], [4.409, 12.0, 9.945], [8.738, 10.494, 0.406], [6.66, 8.435, 5.848], [12.303, 3.563, 7.674], [13.531, 10.733, 13.912], [13.362, 10.034, 4.439], [13.499, 0.929, 4.477], [1.562, 13.552, 3.406], [3.878, 1.774, 11.311], [4.557, 6.46, 2.742]]}}, "structure_relaxed_by_dft": {"cubic_cell_side_angstrom": 14.041, "positions_angstrom": {"Ge": [[13.015, 5.791, 9.228], [1.114, 3.256, 6.122], [12.323, 9.758, 2.157], [3.06, 12.958, 11.796], [5.585, 0.017, 2.212], [10.057, 8.35, 13.685], [11.711, 5.014, 5.327], [0.567, 11.68, 9.07], [8.218, 6.296, 6.622], [4.808, 5.131, 5.135], [10.583, 11.572, 11.127], [0.995, 13.95, 0.534], [2.508, 4.602, 7.864], [10.441, 11.353, 2.249], [1.535, 8.923, 0.348], [6.446, 7.809, 11.889], [9.435, 0.358, 13.812], [4.523, 1.386, 6.902], [7.549, 12.4, 4.684], [5.731, 1.721, 13.081], [5.04, 13.986, 9.07], [12.811, 3.09, 2.839]], "Te": [[9.835, 11.167, 4.769], [8.119, 6.628, 13.565], [11.134, 13.787, 1.667], [3.404, 12.639, 0.319], [6.19, 11.862, 6.913], [7.591, 0.79, 3.884], [4.69, 6.062, 11.096], [12.062, 0.439, 8.19], [11.359, 8.525, 11.421], [1.926, 1.18, 7.909], [7.572, 8.5, 9.581], [2.867, 9.364, 12.18], [9.084, 2.932, 0.156], [8.356, 5.822, 9.171], [13.084, 8.031, 7.802], [1.583, 8.516, 4.377], [10.371, 3.52, 3.666], [3.986, 5.742, 13.771], [11.705, 5.747, 11.487], [3.82, 6.7, 6.971], [11.921, 11.659, 8.625], [7.526, 0.175, 10.103], [13.89, 5.284, 3.891], [7.415, 7.465, 3.224], [3.287, 3.128, 4.5], [1.729, 2.525, 0.613], [2.789, 10.016, 2.397], [8.271, 11.547, 9.622], [1.384, 12.775, 6.749], [6.902, 13.442, 13.71], [5.975, 11.047, 3.102], [9.876, 0.6, 6.536], [10.481, 7.245, 5.705], [7.491, 3.274, 11.962], [1.399, 9.2, 8.789], [1.365, 6.249, 0.352], [0.482, 13.012, 11.399], [12.928, 2.839, 0.299], [7.3, 4.157, 5.411], [10.708, 0.185, 11.542], [5.349, 9.681, 13.33], [4.083, 12.058, 5.002], [11.414, 7.372, 1.639], [4.991, 2.632, 1.321], [7.918, 2.015, 7.905], [1.282, 5.111, 10.138], [4.819, 3.443, 8.591], [4.134, 11.592, 9.872], [8.944, 10.634, 0.22], [6.953, 8.435, 5.83], [12.011, 3.863, 7.685], [13.595, 10.621, 0.085], [13.251, 9.898, 4.58], [13.366, 1.005, 4.351], [0.998, 13.179, 3.153], [3.842, 1.386, 11.216], [4.826, 6.566, 2.961]]}}, "run_times": ["a learned potential's quench at 0.5 K/ps in LAMMPS, 4 melts to a run, 4 runs (400 atoms): 4,784 to 4,905 s each on 4 vCPUs (AMD EPYC).", "a learned potential's quench of 6 small cells in LAMMPS (79 atoms): 164 s on 4 vCPUs (AMD EPYC).", "r²SCAN-D3 relaxation, 6 runs (79 to 81 atoms): 279 to 369 s each on 16 vCPUs (Intel Xeon).", "r²SCAN-D3 single point, 6 runs (79 to 81 atoms): 12 to 25 s each on 16 vCPUs (AMD EPYC, Intel Xeon).", "HSE06 single point, 6 runs (79 to 81 atoms): 42 to 66 s each on 16 vCPUs (Intel Xeon)."]}